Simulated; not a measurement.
{"formula": "LaNiAgSi2", "space_group": "P4/nmm", "property": "Bader charges", "method": {"name": "r²SCAN, with Bader's analysis of the density", "program": "our DFT code", "known_error": "In our tests on over 100 crystals, our DFT code's and VASP's mean charges of an element differed by 0.01 e in the median, and by about 0.3 e at most, in perchlorates, where our DFT code's match a calculation with all the electrons."}, "notes": ["Sites are numbered by element in the order of the structure's list, and are given only where an element's atoms differ by 0.05 e or more.", "A Bader charge is not an oxidation state: in a salt it's usually smaller, and in an alloy it also counts how the atoms share the space.", "Our own script averages the atoms' charges, and gives any maximum of the density on a bond between two like atoms of a non-metal or metalloid to those atoms.", "Electrons between the atoms, as in an electride, count as an atom's unless the density has a maximum there."], "structure": {"origin_choice": 2, "cell": {"a": 4.202, "c": 10.065}, "sites": [["La", "2c", 0.25, 0.25, 0.266], ["Ni", "2c", 0.25, 0.25, 0.6084], ["Ag", "2a", 0.75, 0.25, 0], ["Si", "2b", 0.75, 0.25, 0.5], ["Si", "2c", 0.25, 0.25, 0.8403]], "relaxed_in": "r²SCAN", "starting_structure": "a guess, made by putting other elements into a known structure and scaling its cell"}, "values": {"mean_charges_e": {"La": 1.53, "Ni": -0.73, "Ag": -0.36, "Si": -0.22}, "charges_of_unlike_sites_e": {"Si1": -0.05, "Si2": -0.38}, "mean_basin_volumes_Å3": {"La": 20.4, "Ni": 14.9, "Ag": 19.1, "Si": 17.2}}, "ground_state": {"method": "r²SCAN", "program": "our DFT code", "energy_above_hull_meV_per_atom": 17, "magnetic_order": "none"}, "run_times": {"this_property": ["Our DFT code, r²SCAN single point with Bader charges (10 atoms, 486 k-points): 33 s on 4 vCPUs (AMD EPYC)."]}}